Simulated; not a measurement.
{"property": "ideal shear strength", "host": "NbN", "host_structure": "rock-salt", "load": "shear on (1 1 0) along [1 -1 0]", "hydrostatic_pressure_GPa": 4, "series": ["The ideal strength of rock-salt NbN in shear on (1 1 0) along [1 -1 0], by pressure"], "definition": "The crystal's (1 1 0) planes, whose normal is z, are sheared evenly towards [1 -1 0], which is x, with its atoms and the other five stresses relaxed. The pressure, which is negative in tension, is applied first and kept. Strains are from that state, and stresses are beyond it. The ideal strength is the first peak of the true stress against the engineering strain, along a path that keeps the cell's periodicity and the symmetry that the load leaves. It is an upper bound for a crystal with no defects, and real ones usually fail far below it.", "method": "r²SCAN, PBEsol and RPBE each relaxed the crystal and followed its own path, in VASP 6.6.1 (a patched build), in a cell of 2 atoms with 6,859 k-points and Methfessel–Paxton smearing of 0.2 eV. All values are from plane waves to 600 eV and the PAW datasets Nb_sv_GW and N_GW_new. Stresses were corrected for the basis's Pulay stress. An optimiser of ours relaxed whatever the load's symmetry leaves free, until what was left should change the stress by about 1% or 0.02 GPa, though a point, even the peak, can be some 6% high where the crystal is about to give way. The highest point was then nudged, within that symmetry, and relaxed again more tightly. A fall of under 2% or 0.12 GPa isn't counted as a peak. The peak is the highest calculated point, so its strain can be off by half a step, and its stress can be about 2% low. The runs had no spin, and at the highest stress a start from parallel moments found no lower state. There is no spin–orbit coupling, zero-point motion or temperature.", "known_errors": "Values of this sort haven't been checked against measurements. In a sample of cases, a finer k-mesh with less smearing moved most peaks by under 1%, but several metals' by up to 7%. Where a curve pauses, the mesh can also decide whether that pause counts as the first peak, and so change the value severalfold. Single points in a second code, our DFT code, on the same structures gave most peak stresses within 2%, and all over 1 GPa within 6%. A metal's first slope is less certain than its peak. ", "doubts": ["Some of these results are doubtful; see the notes after them."], "peak_stress_GPa": {"r2SCAN": 27.9, "PBEsol": 29.9, "RPBE": 24.2}, "agreement": "The methods span 5.7 GPa, or 21% of their mean size.", "strain_at_the_peak_percent": {"r2SCAN": 17.5, "PBEsol": 17.5, "RPBE": 17.5}, "how_the_path_ends": {"r2SCAN, PBEsol and RPBE": "The stress passes through a smooth peak."}, "earlier_instability": "Whether a distortion that the path forbids sets in earlier wasn't tested.", "unstrained_crystal": {"space_group": "Fm-3m (225)", "conventional_cell_to_which_the_indices_refer": {"r2SCAN": {"a_ang": 4.393}, "PBEsol": {"a_ang": 4.363}, "RPBE": {"a_ang": 4.422}}, "structure_r2SCAN": {"cell_ang": [[-1.553, -2.197, 1.553], [1.553, -2.197, 1.553], [0.0, 0.0, 3.107]], "atoms_ang": ["Nb 0.000 0.000 0.000", "N 0.000 -2.197 3.107"]}}, "path_r2SCAN": {"columns": ["strain_percent", "stress_GPa", "enthalpy_meV_per_atom", "volume_change_percent", "strain_along_z_percent", "the_Nb–N_bond_that_stretches_most_ang"], "rows": ["0.0 | 0.0 | 0.0 | 0.0 | 0.0 | 2.197", "1.4 | 4.08 | 1.9 | 0.0 | 0.0 | 2.213", "3.5 | 9.6 | 11.5 | 0.2 | 0.3 | 2.238", "7.0 | 17.8 | 43.4 | 0.8 | 1.3 | 2.285", "10.5 | 24.0 | 92.3 | 1.7 | 2.8 | 2.338", "14.0 | 27.2 | 151.9 | 3.0 | 4.8 | 2.396", "17.5 | 27.9 | 217.0 | 4.4 | 7.5 | 2.456", "21.0 | 27.2 | 283.5 | 5.8 | 11.0 | 2.517"]}, "path_PBEsol_strain_percent_and_stress_GPa": "0.0 0.0; 1.4 4.4; 3.5 10.3; 7.0 19.0; 10.5 25.4; 14.0 28.7; 17.5 29.9; 21.0 29.6; 24.5 24.0", "path_RPBE_strain_percent_and_stress_GPa": "0.0 0.0; 1.4 3.69; 3.5 8.61; 7.0 15.8; 10.5 20.9; 14.0 23.4; 17.5 24.2; 21.0 23.9; 24.5 21.7", "at_the_highest_stress_r2SCAN": {"space_group": "C2/m (12)", "stresses_xx_yy_zz_yz_xz_xy_GPa_tension_positive": [-0.02, -0.01, -0.01, 0.0, 27.9, 0.0], "bonds_in_the_cell_with_their_lengths_unstrained_and_here_ang": ["2 Nb–N: 2.20 to 2.46", "2 Nb–N: 2.20 to 2.17", "2 Nb–N: 2.20 to 2.09"], "structure": {"cell_ang": [[-1.257, -2.167, 1.67], [1.801, -2.167, 1.67], [0.544, 0.0, 3.341]], "atoms_ang": ["Nb 0.000 0.000 0.000", "N 0.544 -2.167 3.341"]}}, "notes_on_the_results": {"doubts": ["In r²SCAN this structure is unstable, or nearly so, even with no load: its lowest phonon is 10.63i THz at q = (1, 0, 0), and its stiffness's least eigenvalue 65 GPa. So the values are those of a crystal that may distort only as far as its cell and symmetry allow."]}, "run_times": ["r²SCAN relaxation of the crystal, in VASP, 2 runs (2 atoms): 63 to 236 s each on 16 vCPUs (AMD EPYC).", "r²SCAN relaxations along the path, in VASP, 2 runs (2 atoms): 844 to 1,252 s each on 16 vCPUs (AMD EPYC, Intel Xeon).", "r²SCAN single point at the peak, and a trial of moments, in VASP (2 atoms): 852 s on 16 vCPUs (AMD EPYC).", "r²SCAN phonons and stiffness of the unstrained crystal, in VASP (32 atoms): 1,717 s on 32 vCPUs (AMD EPYC).", "PBEsol relaxation of the crystal, in VASP (2 atoms): 34 s on 16 vCPUs (AMD EPYC).", "PBEsol relaxations along the path, in VASP (2 atoms): 902 s on 16 vCPUs (AMD EPYC).", "RPBE relaxation of the crystal, in VASP (2 atoms): 24 s on 16 vCPUs (AMD EPYC).", "RPBE relaxations along the path, in VASP (2 atoms): 697 s on 16 vCPUs (Intel Xeon)."]}